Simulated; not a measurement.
{"material": "Fm-3m CoSi₂(110) on I-42m NiSi₃P₄(102)", "family": "metals on semiconductors and insulators", "design": {"substrate": "NiSi3P4", "film": "CoSi2", "fit": 1}, "method": "One abrupt interface between two stoichiometric slabs in vacuum, at 0 K, with the film strained to the substrate. Indices are on the axes of each space group's standard setting. Each crystal was relaxed beforehand in r²SCAN+rVV10 in VASP. The learned potential PET-MAD ranked its faces and endings, and with D3 chose the arrangement, and but for magnetic metals and some other magnets set the film's thinning and inner displacements and each slab's far face, which DFT holds as they are. r²SCAN+rVV10 in our DFT code (PAW, 480 eV, dipole correction) relaxed up to 6 Å on each side of the interface, and the same atoms of each slab alone, for up to three pairs of endings. The values are those of the pair with the highest work of separation less the cost of its two cuts, which is the potential's less what the bare slabs gain in DFT. Band edges are those of the unstrained bulk crystals in HSE06, plus any spin–orbit shift from r²SCAN in VASP, lined up by the atoms' potentials in each slab's middle, and followed to the interface along any field there.", "check_against_measurements": {"summary": "The barriers were compared with published measurements on 249 pairs, whatever face was measured and with a pair's two barriers related by its measured gap, and were 0.45 eV off for electrons and 0.53 for holes (root mean square), with the largest misses on wide gaps. Their differences between two substrates under one metal beat predicting none, though for electrons only narrowly without the gaps of over 5 eV, but those between two metals on one substrate didn't: they were 0.44 eV off against 0.38, though 70% of those measured at 0.2 eV or more had the right sign. The works were compared with those of 62 pairs, mostly from liquid drops on ceramics or glass and then raised by 28% (the median by which the solid metals' calculated surface energies exceed their liquids' measured surface tensions), and were 0.76 J/m² too high on average, most of all on nitrides, SiC and diamond, and their differences were worse than predicting none (1.04 against 0.54 J/m²). The dipole is unchecked. Where two metals' barriers were calculated to differ by 0.65 eV or more, the measured difference was typically a third of that, so a ranking of metals is the calculation's, and may not hold in real contacts. The 25 electron barriers that were calculated at 0.6 eV or less, with 1.5 eV or more for holes, were 0.5 eV too low on average. About a fifth of the library was added after this comparison: most of its magnets, ordered alloys and semimetals, every crystal of over 24 atoms, and those with Pr, Nd or a noble gas. Eleven electron barriers with those metals, seven of them Cr's, were then 0.77 eV off, or 0.43 without Cr on BN, which was 2.2 eV too low. Three more were stopped unfinished.", "properties": {"electron barrier": {"bar": "missed, with an error in a change of substrate of 0.63 eV, against a bar of 0.40 and 1.31 for predicting no change", "least_change_taken_as_resolved": "0.65 eV"}, "hole barrier": {"bar": "missed, with an error in a change of substrate of 0.80 eV, against a bar of 0.40 and 1.71 for predicting no change", "least_change_taken_as_resolved": "0.8 eV"}}, "failed": {"a barrier's change between two metals on one substrate": "an error of 0.44 eV, against a bar of 0.40 and 0.38 for predicting no change", "work of separation": "an error in a change of 1.04 J/m², against a bar of 0.45 and 0.54 for predicting no change"}}, "known_limit": "Against measurements of liquid metals on crystals with a gap, this method's works of separation did worse than predicting no change. They are those of ideal, clean faces, and can be many times the measured ones, above all on diamond, SiC and nitrides. Our DFT code often warns that a k-mesh, which is shifted off Γ, lacks the crystal's symmetry. For 107 bulk crystals with that warning, the HSE06 gaps were within 0.1 eV of VASP's. Its effect on the slabs is untested.", "warnings": ["Nothing tests how far the two crystals would react in time, or whether this interface could be grown. Other faces, endings or oxygen contents can give very different values."], "caution": "Some of these results are doubtful; see the notes after them.", "substrate": {"formula": "NiSi3P4", "space_group": "I-42m", "lattice_lengths_A": [5.155, 5.155, 10.338], "face": "(102)", "cells_in_the_ending": 1, "outer_planes_before_relaxing": "NiSi₃P₄, NiSi₃P₄ at 1.9 Å", "on_the_relaxed_bare_face": "each element's outermost atom lies at a depth of 0.0 Å for P, 1.3 Å for Si and 1.3 Å for Ni", "hse06_gap_eV": 0.91, "r2scan_rvv10_gap_without_spin_orbit_coupling_eV": 0.42, "spin_orbit_coupling_included": false, "bare_ionisation_energy_eV": 5.5, "bare_electron_affinity_eV": 4.59}, "film": {"formula": "CoSi2", "space_group": "Fm-3m", "lattice_lengths_A": [5.308, 5.308, 5.308], "face": "(110)", "cells_in_the_ending": 1, "outer_planes_before_relaxing": "CoSi₂, CoSi₂ at 1.9 Å", "on_the_relaxed_bare_face": "each element's outermost atom lies at a depth of 0.0 Å for Co and 0.1 Å for Si", "note": "The lattice lengths are the unstrained crystal's, and the bare levels the strained film's.", "bare_work_function_eV": 5.11}, "fit": "4 cells of CoSi₂(110) on 1 of NiSi₃P₄(102), with [001] along [010], in 75.3 Å² and 188 atoms; the film is strained by −2.8% and −2.9% in the plane and +2.2% along its normal", "values": {"electron_barrier_eV": 0.44, "hole_barrier_eV": 0.47, "work_of_separation_J_per_m2": 2.32, "shortest_distance_across_A": 2.2, "interface_dipole_eV": 0.08}, "standard_errors": {}, "definitions": {"electron_barrier_eV": "The substrate's conduction edge less the Fermi level.", "hole_barrier_eV": "The Fermi level less the substrate's valence edge.", "work_of_separation_J_per_m2": "The energy to part the interface into two relaxed slabs, with the film still strained.", "shortest_distance_across_A": "The shortest distance between an atom of the substrate and one of the film.", "interface_dipole_eV": "How far joining raises the film's levels against the substrate's, from where a common vacuum level puts them."}, "search": ["the learned potential PET-MAD, with D3's dispersion, relaxed 32 placings, and has a work of separation of 2.40 J/m² for this one", "NiSi₃P₄ ends, before relaxing and in one cell of its face, in NiSi₃P₄, NiSi₃P₄ at 1.9 Å", "CoSi₂ ends, before relaxing and in one cell of its face, in CoSi₂, CoSi₂ at 1.9 Å"], "other_endings": [], "bonding": "shortest distance across 2.20 Å (Co–P, the film's atom first); contacts within 1.17 times their covalent radii and 0.7 Å of both atoms' shortest: Co–P 5.3 per nm² at 2.20–2.24 Å, Si–Ni 2.7 per nm² at 2.30–2.31 Å, Si–Si 4.0 per nm² at 2.38–2.39 Å", "structure": {"cell_A": [[5.155, 0.0, 0.0], [0.0, 14.6, 0.0], [0.0, 0.0, 50.4]], "symbols": "P P Ni Si Si Si P P P P Ni Si Si Si P P P P Ni Si Si Si P P P P Ni Si Si Si P P P P Ni Si Si Si P P P P Ni Si Si Si P P P P Ni Si Si Si P P P P Ni Si Si Si P P P P Ni Si Si Si P P P P Ni Si Si Si P P P P Ni Si Si Si P P P P Ni Si Si Si P P P P Ni Si Si Si P P Co Si Si Co Si Si Co Si Si Co Si Si Co Si Si Co Si Si Co Si Si Co Si Si Co Si Si Co Si Si Co Si Si Co Si Si Co Si Si Co Si Si Co Si Si Co Si Si Co Si Si Co Si Si Co Si Si Co Si Si Co Si Si Co Si Si Co Si Si Co Si Si Co Si Si Co Si Si Co Si Si Co Si Si", "substrate_atoms": 104, "positions_from_the_learned_potential_A": [[1.27, 12.86, 7.92], [1.35, 5.44, 7.75], [0.56, 7.34, 8.47], [0.57, 0.31, 8.56], [0.4, 11.06, 9.03], [0.59, 3.49, 8.48], [1.14, 9.34, 7.84], [1.19, 1.85, 7.17], [3.93, 7.31, 9.63], [3.77, 0.26, 9.69], [2.15, 1.86, 9.47], [2.4, 9.0, 9.61], [2.52, 5.51, 9.59], [2.58, 12.91, 9.72], [3.75, 3.54, 9.66], [3.58, 10.94, 9.93], [1.27, 1.91, 11.49], [1.24, 9.18, 11.55], [0.06, 11.02, 11.4], [5.08, 3.7, 11.49], [5.07, 0.11, 11.53], [0.01, 7.29, 11.52], [1.22, 12.85, 11.56], [1.34, 5.46, 11.6], [3.91, 11.01, 13.28], [3.82, 3.77, 13.34], [2.58, 5.52, 13.36], [2.58, 12.82, 13.36], [2.58, 9.17, 13.36], [2.58, 1.87, 13.36], [3.82, 7.27, 13.37], [3.91, 0.03, 13.43], [1.33, 5.53, 15.1], [1.25, 12.89, 15.17], [0.0, 0.04, 15.18], [5.15, 7.34, 15.18], [5.15, 3.69, 15.18], [5.15, 10.99, 15.18], [1.25, 1.79, 15.2], [1.33, 9.15, 15.26], [3.91, 0.05, 16.93], [3.82, 7.41, 16.99], [2.58, 9.16, 17.01], [2.58, 1.86, 17.01], [2.58, 12.81, 17.01], [2.58, 5.51, 17.01], [3.82, 10.91, 17.02], [3.91, 3.67, 17.08], [1.33, 9.17, 18.75], [1.25, 1.93, 18.82], [0.0, 3.68, 18.83], [0.0, 10.98, 18.83], [0.0, 7.33, 18.83], [0.0, 0.03, 18.83], [1.25, 5.43, 18.84], [1.33, 12.79, 18.91], [3.91, 3.69, 20.58], [3.82, 11.05, 20.64], [2.58, 12.8, 20.66], [2.58, 5.5, 20.66], [2.58, 1.85, 20.66], [2.58, 9.15, 20.66], [3.82, 14.55, 20.67], [3.91, 7.31, 20.73], [1.33, 12.81, 22.4], [1.25, 5.57, 22.47], [0.0, 7.32, 22.48], [5.15, 0.02, 22.48], [5.15, 10.97, 22.48], [0.0, 3.67, 22.48], [1.25, 9.07, 22.5], [1.33, 1.83, 22.56], [3.91, 7.33, 24.23], [3.82, 0.09, 24.29], [2.58, 1.84, 24.31], [2.58, 9.14, 24.31], [2.58, 5.49, 24.31], [2.58, 12.79, 24.31], [3.82, 3.59, 24.32], [3.91, 10.95, 24.38], [1.34, 1.84, 26.05], [1.25, 9.22, 26.11], [0.04, 10.98, 26.08], [5.14, 3.64, 26.14], [5.15, 0.02, 26.15], [0.01, 7.31, 26.11], [1.26, 12.73, 26.14], [1.31, 5.47, 26.18], [3.93, 11.0, 27.81], [3.78, 3.71, 27.93], [2.62, 5.5, 27.86], [2.56, 12.79, 27.98], [2.65, 9.15, 27.9], [2.55, 1.8, 27.97], [3.84, 7.25, 27.93], [3.93, 14.59, 28.08], [1.46, 5.48, 29.7], [1.3, 12.81, 29.83], [0.02, 0.01, 29.87], [0.04, 7.27, 29.74], [0.02, 3.68, 29.72], [5.13, 10.96, 29.73], [1.32, 1.81, 29.84], [1.4, 9.12, 29.77], [2.57, 5.5, 43.23], [3.92, 7.33, 43.18], [1.23, 7.32, 43.18], [5.15, 7.32, 41.24], [1.32, 5.5, 41.34], [3.83, 5.5, 41.34], [2.58, 5.5, 39.42], [3.89, 7.32, 39.36], [1.27, 7.32, 39.37], [0.0, 7.32, 37.48], [1.32, 5.5, 37.48], [3.84, 5.5, 37.48], [2.57, 5.49, 35.57], [3.87, 7.32, 35.61], [1.25, 7.32, 35.59], [5.11, 7.32, 33.7], [1.31, 5.49, 33.71], [3.81, 5.49, 33.61], [2.5, 5.5, 31.68], [3.9, 7.33, 31.73], [1.32, 7.31, 32.0], [2.57, 9.15, 43.23], [3.92, 10.98, 43.18], [1.23, 10.97, 43.18], [5.15, 10.97, 41.24], [1.32, 9.15, 41.34], [3.83, 9.15, 41.34], [2.58, 9.15, 39.42], [3.89, 10.97, 39.36], [1.27, 10.97, 39.37], [0.0, 10.97, 37.48], [1.32, 9.15, 37.48], [3.84, 9.15, 37.48], [2.57, 9.15, 35.57], [3.88, 10.97, 35.61], [1.25, 10.98, 35.59], [5.11, 10.98, 33.7], [1.3, 9.14, 33.71], [3.8, 9.15, 33.62], [2.49, 9.14, 31.68], [3.9, 10.95, 31.75], [1.33, 10.97, 32.0], [2.57, 12.8, 43.23], [3.92, 0.03, 43.18], [1.23, 0.02, 43.18], [5.15, 0.02, 41.24], [1.32, 12.8, 41.34], [3.83, 12.8, 41.34], [2.58, 12.8, 39.42], [3.89, 0.02, 39.36], [1.27, 0.02, 39.37], [0.0, 0.02, 37.48], [1.32, 12.8, 37.48], [3.84, 12.8, 37.48], [2.58, 12.8, 35.56], [3.89, 0.02, 35.59], [1.26, 0.02, 35.58], [5.15, 0.02, 33.68], [1.32, 12.81, 33.68], [3.81, 12.81, 33.61], [2.53, 12.78, 31.68], [3.87, 0.02, 31.76], [1.24, 0.02, 31.81], [2.57, 1.85, 43.23], [3.92, 3.68, 43.18], [1.23, 3.67, 43.18], [5.15, 3.67, 41.24], [1.32, 1.85, 41.34], [3.83, 1.85, 41.34], [2.58, 1.85, 39.42], [3.89, 3.67, 39.36], [1.27, 3.67, 39.37], [0.0, 3.67, 37.48], [1.32, 1.85, 37.48], [3.84, 1.85, 37.48], [2.58, 1.84, 35.56], [3.88, 3.67, 35.6], [1.25, 3.66, 35.59], [5.13, 3.66, 33.69], [1.32, 1.83, 33.68], [3.82, 1.83, 33.61], [2.53, 1.85, 31.69], [3.91, 3.67, 31.73], [1.34, 3.68, 31.98]], "relaxed_positions_A": [[1.27, 12.86, 7.92], [1.35, 5.44, 7.75], [0.56, 7.34, 8.47], [0.57, 0.31, 8.56], [0.4, 11.06, 9.03], [0.59, 3.49, 8.48], [1.14, 9.34, 7.84], [1.19, 1.85, 7.17], [3.93, 7.31, 9.63], [3.77, 0.26, 9.69], [2.15, 1.86, 9.47], [2.4, 9.0, 9.61], [2.52, 5.51, 9.59], [2.58, 12.91, 9.72], [3.75, 3.54, 9.66], [3.58, 10.94, 9.93], [1.27, 1.91, 11.49], [1.24, 9.18, 11.55], [0.06, 11.02, 11.4], [5.08, 3.7, 11.49], [5.07, 0.11, 11.53], [0.01, 7.29, 11.52], [1.22, 12.85, 11.56], [1.34, 5.46, 11.6], [3.91, 11.01, 13.28], [3.82, 3.77, 13.34], [2.58, 5.52, 13.36], [2.58, 12.82, 13.36], [2.58, 9.17, 13.36], [2.58, 1.87, 13.36], [3.82, 7.27, 13.37], [3.91, 0.03, 13.43], [1.33, 5.53, 15.1], [1.25, 12.89, 15.17], [0.0, 0.04, 15.18], [5.15, 7.34, 15.18], [5.15, 3.69, 15.18], [5.15, 10.99, 15.18], [1.25, 1.79, 15.2], [1.33, 9.15, 15.26], [3.91, 0.05, 16.93], [3.82, 7.41, 16.99], [2.58, 9.16, 17.01], [2.58, 1.86, 17.01], [2.58, 12.81, 17.01], [2.58, 5.51, 17.01], [3.82, 10.91, 17.02], [3.91, 3.67, 17.08], [1.33, 9.17, 18.75], [1.25, 1.93, 18.82], [0.0, 3.68, 18.83], [0.0, 10.98, 18.83], [0.0, 7.33, 18.83], [0.0, 0.03, 18.83], [1.25, 5.43, 18.84], [1.33, 12.79, 18.91], [3.91, 3.69, 20.58], [3.82, 11.05, 20.64], [2.58, 12.8, 20.66], [2.58, 5.5, 20.66], [2.58, 1.85, 20.66], [2.58, 9.15, 20.66], [3.82, 14.55, 20.67], [3.91, 7.31, 20.73], [1.33, 12.81, 22.4], [1.25, 5.57, 22.47], [0.0, 7.32, 22.48], [5.15, 0.02, 22.48], [5.15, 10.97, 22.48], [0.0, 3.67, 22.48], [1.25, 9.07, 22.5], [1.33, 1.83, 22.56], [3.91, 7.33, 24.23], [3.82, 0.09, 24.29], [2.58, 1.84, 24.31], [2.58, 9.14, 24.31], [2.58, 5.49, 24.31], [2.58, 12.79, 24.31], [3.82, 3.59, 24.32], [3.91, 10.95, 24.38], [1.33, 1.85, 26.05], [1.24, 9.22, 26.11], [0.02, 10.98, 26.1], [5.13, 3.65, 26.15], [5.16, 0.01, 26.14], [0.01, 7.31, 26.12], [1.27, 12.72, 26.15], [1.31, 5.46, 26.21], [3.92, 10.99, 27.84], [3.78, 3.71, 27.95], [2.61, 5.5, 27.9], [2.57, 12.8, 28.0], [2.63, 9.14, 27.91], [2.55, 1.8, 27.97], [3.85, 7.24, 27.95], [3.93, 14.59, 28.06], [1.43, 5.47, 29.73], [1.3, 12.83, 29.86], [-0.0, 0.02, 29.9], [0.02, 7.27, 29.77], [0.01, 3.66, 29.74], [5.13, 10.97, 29.76], [1.33, 1.79, 29.88], [1.4, 9.12, 29.8], [2.57, 5.49, 43.3], [3.92, 7.31, 43.25], [1.23, 7.31, 43.26], [5.15, 7.31, 41.31], [1.33, 5.49, 41.41], [3.83, 5.49, 41.42], [2.58, 5.48, 39.49], [3.89, 7.31, 39.44], [1.27, 7.31, 39.44], [0.01, 7.31, 37.56], [1.32, 5.48, 37.56], [3.84, 5.48, 37.56], [2.58, 5.48, 35.63], [3.89, 7.31, 35.66], [1.25, 7.31, 35.65], [5.12, 7.31, 33.73], [1.32, 5.49, 33.76], [3.81, 5.48, 33.68], [2.51, 5.5, 31.69], [3.91, 7.33, 31.79], [1.32, 7.31, 32.04], [2.57, 9.14, 43.3], [3.92, 10.96, 43.25], [1.23, 10.96, 43.26], [5.15, 10.96, 41.31], [1.33, 9.14, 41.41], [3.83, 9.14, 41.42], [2.58, 9.13, 39.49], [3.89, 10.96, 39.44], [1.27, 10.96, 39.44], [0.01, 10.96, 37.56], [1.32, 9.13, 37.56], [3.84, 9.13, 37.56], [2.58, 9.14, 35.64], [3.89, 10.96, 35.66], [1.26, 10.97, 35.65], [5.13, 10.96, 33.75], [1.31, 9.13, 33.77], [3.8, 9.14, 33.68], [2.5, 9.14, 31.72], [3.92, 10.94, 31.8], [1.32, 10.96, 32.05], [2.57, 12.79, 43.3], [3.92, 0.01, 43.25], [1.23, 0.01, 43.26], [5.15, 0.01, 41.31], [1.33, 12.79, 41.41], [3.83, 12.79, 41.42], [2.58, 12.78, 39.49], [3.89, 0.01, 39.44], [1.27, 0.01, 39.44], [0.01, 0.01, 37.56], [1.32, 12.78, 37.56], [3.84, 12.78, 37.56], [2.58, 12.8, 35.63], [3.91, 0.01, 35.63], [1.25, 0.01, 35.64], [5.16, 0.01, 33.71], [1.33, 12.8, 33.73], [3.82, 12.79, 33.67], [2.54, 12.75, 31.69], [3.88, -0.0, 31.82], [1.25, 0.0, 31.84], [2.57, 1.84, 43.3], [3.92, 3.66, 43.25], [1.23, 3.66, 43.26], [5.15, 3.66, 41.31], [1.33, 1.84, 41.41], [3.83, 1.84, 41.42], [2.58, 1.83, 39.49], [3.89, 3.66, 39.44], [1.27, 3.66, 39.44], [0.01, 3.66, 37.56], [1.32, 1.83, 37.56], [3.84, 1.83, 37.56], [2.59, 1.83, 35.63], [3.91, 3.66, 35.64], [1.26, 3.65, 35.64], [5.15, 3.66, 33.71], [1.34, 1.81, 33.73], [3.82, 1.83, 33.67], [2.55, 1.84, 31.7], [3.92, 3.67, 31.79], [1.35, 3.66, 32.0]], "largest_force_eV_per_A": 0.013}, "notes_on_the_results": {"warnings": ["The slab of NiSi₃P₄ carries a field, by which its levels are put 0.15 eV higher at the interface than in its middle. The values are less sure for that.", "Alone, the slab of NiSi₃P₄ has states deep in its gap, as a face that isn't fully reconstructed does. Its bare levels, the dipole and the work may therefore be far from a real surface's, and so may the line-up where the crystals hardly bond."]}, "run_times": ["structure search with the learned potential PET-MAD and D3 (188 atoms): 462 s on 16 vCPUs (Intel Xeon).", "r²SCAN+rVV10 potentials and edges of a bulk crystal in our DFT code (8 atoms): 7 s on 16 vCPUs (Intel Xeon).", "HSE06 band edges of a bulk crystal in our DFT code (8 atoms): 8 s on 16 vCPUs (AMD EPYC).", "r²SCAN+rVV10 relaxation of a slab in our DFT code, 3 runs (84 to 188 atoms): 106 to 767 s each on 16 vCPUs (AMD EPYC, Intel Xeon).", "r²SCAN+rVV10 single point of a slab in our DFT code, 3 runs (84 to 188 atoms): 37 to 296 s each on 16 vCPUs (AMD EPYC)."]}